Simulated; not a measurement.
{"formula": "KI2", "space_group": "C2/m", "property": "effective masses", "method": {"name": "r²SCAN+rVV10 without spin–orbit coupling or phonons, as the bare bands' conductivity masses, averaged over each edge's carriers at 300 K", "program": "The DFT code and BoltzTraP2 26.3.1", "known_error": "In our tests against HSE06 with spin–orbit coupling, r²SCAN's mean masses were 8% off for the electrons of 12 semiconductors and 13% off for the holes of nine, which were mostly too light."}, "notes": ["A carrier's mass is the harmonic mean over directions.", "The distance to the next band is the least at one k-point, among the states within 0.1 eV of the edge.", "Spin–orbit coupling on its heavy atoms can change the masses markedly.", "Values are capped at 50 mₑ. A heavier mass is only rough, and the interpolation's noise can make it far too light.", "Coordinates of k are in the reciprocal axes of the conventional cell.", "The remaining notes are on the crystal's structure and ground state.", "The gap of a halide in r²SCAN+rVV10 is typically 25 to 35% too narrow, by our tests.", "With spin–orbit coupling a gap in r²SCAN+rVV10 is usually too narrow, so it needn't be nearer the real one than the gap without."], "structure": {"cell": {"a": 23.361, "b": 4.81, "c": 4.922, "beta": 96.03}, "sites": [["K", "4i", 0.1599, 0, 0.1888], ["I", "4i", 0.3138, 0, 0.304], ["I", "4i", 0.4458, 0, 0.103]], "relaxed_in": "r²SCAN+rVV10", "starting_structure": "a guess, made by putting other elements into another crystal's structure, and relaxing or resizing it with learned potentials"}, "values": {"electron_mass_mₑ": 0.77, "electron_masses_by_direction_mₑ": {"at 10° from [10−1]": 0.27, "along b": 5.2, "at 22° from the normal to the ab plane": "over 50"}, "electron_density_of_states_mass_mₑ": 4.0, "effective_density_of_conduction_states_at_300_K_per_cm3": 2e+20, "conduction_bottom_at": "zone-boundary point k = (1, 0, 0)", "distance_to_the_next_conduction_band_eV": 2.38, "hole_mass_mₑ": 0.59, "hole_masses_by_direction_mₑ": {"at 10° from [10−1]": 0.21, "along b": 5.6, "at 22° from the normal to the ab plane": 7.1}, "hole_density_of_states_mass_mₑ": 2.8, "effective_density_of_valence_states_at_300_K_per_cm3": 1.1e+20, "valence_top_at": "near k = (1, 0.17, 0)", "distance_to_the_next_valence_band_eV": 0.0}, "ground_state": {"method": "r²SCAN+rVV10", "program": "dft", "energy_above_hull_meV_per_atom": 27, "magnetic_order": "none"}, "notes_on_the_results": {"notes": ["Electrons, whose edge lies at the zone-boundary point k = (1, 0, 0): 0.27 mₑ at 10° from [10−1], 5.19 along b and 130 at 22° from the normal to the ab plane, with a harmonic mean of 0.77. Their density-of-states mass, with all bands and valleys, is 4.05 mₑ. At the edge's own wavevector, the next band lies 2.52 eV higher. Among the states within 0.1 eV of the edge, that vertical distance falls to about 2.38 eV."]}, "run_times": {"this_property": ["r²SCAN+rVV10 single point with band energies, 2 runs (6 atoms, 35 k-points): 6 s (bands at 1 k-point) and 23 s (bands at 61 k-points) on 4 vCPUs.", "r²SCAN+rVV10 single point with band energies, 5 runs (6 atoms, 35 k-points): from 6 s (bands at 113 k-points) to 13 s (bands at 320 k-points) on 16 vCPUs, summing to 50 s.", "BoltzTraP2, band interpolation and Boltzmann transport (6 atoms, 4 bands, 698 irreducible k-points): 23 s on 4 vCPUs (Intel Xeon).", "Together these used 17 vCPU-minutes."]}}